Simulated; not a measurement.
{"formula": "RaGdAgSe3", "space_group": "Cmcm", "property": "effective masses", "method": {"name": "r²SCAN+rVV10 without spin–orbit coupling or phonons, as the bare bands' conductivity masses, averaged over each edge's carriers at 300 K", "program": "The DFT code and BoltzTraP2 26.3.1", "known_error": "We have no test on magnets, whose masses depend strongly on the functional."}, "notes": ["A carrier's mass is the harmonic mean over directions.", "The distance to the next band is the least at one k-point, among the states within 0.1 eV of the edge.", "Spin–orbit coupling on its heavy atoms can change the masses markedly.", "The moments are held in their order, which a real crystal may have lost at 300 K. Another order, even of nearly the same energy, can halve or double a heavy mass.", "The remaining notes are on the crystal's structure and ground state.", "Nearly all the compounds of Ra from which the hull is built are copies of like elements' compounds, so a missing competing phase is likelier than usual.", "The gap in r²SCAN+rVV10 is typically 20 to 30% too narrow, by our tests.", "r²SCAN+rVV10 can choose the wrong magnetic order, or give one to a crystal that really has none."], "structure": {"cell": {"a": 4.312, "b": 14.391, "c": 10.788}, "sites": [["Ag", "4c", 0, 0.4673, 0.25], ["Ra", "4c", 0, 0.7487, 0.25], ["Gd", "4a", 0, 0, 0], ["Se", "4c", 0, 0.0741, 0.25], ["Se", "8f", 0, 0.3652, 0.049]], "relaxed_in": "r²SCAN+rVV10", "starting_structure": "a guess, made by putting other elements into another crystal's structure, with its cell estimated from like compounds, by learned potentials and a fit to DFT's volumes"}, "values": {"electron_mass_mₑ": 0.74, "electron_masses_by_direction_mₑ": {"along a": 0.48, "along b": 0.92, "along c": 1.1}, "electron_density_of_states_mass_mₑ": 0.76, "effective_density_of_conduction_states_at_300_K_per_cm3": 1.7e+19, "distance_to_the_next_conduction_band_of_its_spin_eV": 0.23, "hole_mass_mₑ": 0.7, "hole_masses_by_direction_mₑ": {"along a": 0.41, "along c": 0.99, "along b": 1.3}, "hole_density_of_states_mass_mₑ": 0.76, "effective_density_of_valence_states_at_300_K_per_cm3": 1.7e+19, "distance_to_the_next_valence_band_of_its_spin_eV": 0.0}, "ground_state": {"method": "r²SCAN+rVV10", "program": "dft", "energy_above_hull_meV_per_atom": 0, "magnetic_order": "antiferromagnetic"}, "notes_on_the_results": {"notes": ["The magnetic cell is twice as large as the crystal's primitive cell. That folds the bands, so the next band can be the same one, brought from another wavevector."]}, "run_times": {"this_property": ["r²SCAN+rVV10 single point with band energies, 6 runs (24 atoms, 72 k-points, spin-polarised): from 3.5 min (bands at 32 k-points) to 19 min (bands at 320 k-points) on 16 vCPUs (Intel Xeon), summing to 68 min.", "BoltzTraP2, band interpolation and Boltzmann transport (24 atoms, 22 bands, 604 irreducible k-points): 24 s on 4 vCPUs (AMD EPYC).", "Together these used 18 vCPU-hours."]}}